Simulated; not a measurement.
{"property": "local vibrational modes of a defect", "host": "zinc-blende GaAs", "formula": "GaAs", "defect": "Mg on a site of Ga paired with N on a site of As", "symbol": "Mg_Ga–N_As", "charge": "-1", "space_group_of_the_host": "F-43m", "series": ["Local modes of N on a site of As paired with another defect, in zinc-blende GaAs", "Local modes of Mg_Ga–N_As in zinc-blende GaAs, by charge", "Local modes of Mg_Ga–N_As(-1) across hosts"], "method": "Every value is calculated by DFT, and not measured, in the plane-wave PAW program VASP 6.6.1, and is in the meta-GGA r²SCAN unless it's under another method's name. The cell has 64 sites, on the lattice of r²SCAN in our DFT code, with a shifted 2×2×2 k-mesh, a cutoff of 500 eV and the PAW files As_GW, Ga_d_GW, Mg and N_GW_new. Its charge has a uniform background, and its forces no correction for that. Each run began with a rough one in PBEsol, from neutral atoms, whose mismatch in charge can set off a BRMIX warning there. The form and spin that it starts from were the lowest at this charge in HSE06, in a search of many sites, shapes and spins in our DFT code, on an earlier build, in which this charge is stable for some Fermi levels. That leaves out states whose carrier spreads into the host's bands. Such a search misses a lower form in about 4% of cases. r²SCAN relaxed that start, and moved each light atom (N#2 and Mg#1) by ±0.02 Å along three axes. The other force constants began as the perfect supercell's in r²SCAN, with guessed springs for new bonds. Those that a local mode needs were then calculated, by further moves along it, until at least 95% of it lay along calculated moves. That analysis is by our own code. To compare methods, r²SCAN, the screened hybrid HSE06 and the GGAs PBEsol and RPBE were each set to relax the defect in a cell of 64 sites with one k-point, and to move it there along the highest of those modes, up to three (only the highest of a degenerate set), allowing for a small change in their shape. All keep that one lattice. Each method's own would change its values. There is no dispersion term, spin–orbit coupling, temperature or zero-point expansion of the lattice.", "lab_check": "For modes of heavier atoms, r²SCAN passed a check against 45 measured lines in semiconductors, with none in an oxide. It found no mode for one. Its harmonic values of the rest were 2.0% off on average and 9% at worst, and its changes between defects in one host were 8% off, with the right sign in 269 of the 270 that were over 3%. HSE06 was about 2% off, and PBEsol and RPBE 3 to 4% too low. Over both H and heavier atoms, 45 isotope shifts were 4.6% off. Most of the measured lines were read in abstracts, reviews and tables, and no mode in a gap of the host's bands was among them.", "known_error": "No larger cell was tried in this host. In silicon, a cell of this size with this k-mesh mostly gave wavenumbers up to 3% lower than one of 216 sites, and another structure for H beside Pt or Ag. Harder PAW files at 950 eV changed 115 defects' modes by 0.5% on average and 7% at most. Moving every atom changed three defects' by at most 0.2%. A mode near a band's edge can count as local in one cell and not in another, and one can be missed if it's weakly localised, above all in a gap, or if it lies mostly on a displaced neighbour. Under 1,000 cm⁻¹ HSE06's values, which come from its forces, are now and then rough. ", "definitions": "A local mode here lies outside the perfect crystal's phonon bands (over 1% above their top, or in a gap and 2.5% clear of them), and has at least 30% of its kinetic energy on the light atoms and their neighbours. The defect's other atoms may have modes of their own, which are given apart, and only where they were calculated and lie over 2% above the bands. The point group is that of the atoms within about 3 Å of the defect, to 0.05 Å. Modes that it makes degenerate are given as one, at their mean, since the cell's shape and its k-points can split them, and can lower the point group too. Wavenumbers are harmonic unless they're called anharmonic, and are for each element's commonest isotope. Whether a mode shows in infrared absorption or Raman scattering isn't calculated. A light atom's force constants and own wavenumbers are with every other atom held, along its three principal axes, and aren't lines of a spectrum. Its quartiles are those of the wavenumbers among which its kinetic energy along that axis is shared once all atoms move. Inside the host's bands these are rough, since they rest mostly on the perfect crystal's force constants, and are no sharp lines. A small v is a vacancy.", "structure_in_r²SCAN": {"shape": "One Mg lies 0.52 Å from a 4-fold site of Ga, with 1 N at 2.13 Å, 3 As at 2.62 Å and 3 Ga at 3.33 Å. One N lies on a 4-fold site of As, with 3 Ga at 2.03 Å and 1 Mg at 2.13 Å. Those two atoms are 2.13 Å apart.", "point_group": "C3v", "atoms_Å": {"Mg#1": "0.000 0.000 0.000", "N#2": "1.227 1.227 1.227", "Ga#3": "2.355 -0.026 2.355", "Ga#4": "-0.025 2.355 2.355", "Ga#5": "2.355 2.355 -0.025", "As#6": "1.098 -1.684 -1.684", "As#7": "-1.684 -1.684 1.098", "As#8": "-1.684 1.098 -1.684"}, "largest_force_left_eV/Å": 0.002}, "electrons_in_r²SCAN": {"net_spin_μB": 0, "least_gap_within_one_spin_at_the_k_point_eV": 1.38, "energies_of_other_net_spins_above_it_unrelaxed_with_64_sites_and_one_k_point_eV": {"2 μB": 1.53}}, "top_of_the_host's_phonon_bands_in_r²SCAN": "285 cm⁻¹, from the force constants of a perfect cell of 216 sites. Those lack the long-range field of the longest longitudinal optical waves, which may lie higher, or in a gap. Without that field a gap among the optical bands can also close, and a mode in it then isn't listed.", "local_modes": [{"r²SCAN_wavenumber_cm⁻¹": 489, "degeneracy": 2, "split_in_this_cell_into_cm⁻¹": [489, 489], "lies": "71% above the host's phonon bands", "shares_of_its_kinetic_energy": {"N#2": 0.94}, "isotopes_in_r²SCAN": [{"change": "¹⁵N in place of ¹⁴N at N#2", "wavenumber_cm⁻¹": 473, "shift_cm⁻¹": -15.4}], "by_method_with_64_sites_and_one_k_point_cm⁻¹": {"r²SCAN": 483, "HSE06": 497, "PBEsol": 476, "RPBE": 476}, "methods'_range_as_%_of_their_mean": 4.4}, {"r²SCAN_wavenumber_cm⁻¹": 480, "degeneracy": 1, "lies": "68% above the host's phonon bands", "motion": "It mainly stretches Mg#1–N#2.", "shares_of_its_kinetic_energy": {"N#2": 0.84, "Mg#1": 0.14}, "moves_for_a_longest_of_1": {"Mg#1": "-0.18 -0.18 -0.18", "N#2": "0.60 0.57 0.56"}, "changes_of_bonds_with_those_moves": {"N#2–Ga#4": -0.28, "N#2–Ga#5": -0.33, "N#2–Ga#3": -0.33, "Mg#1–N#2": 1.31, "Mg#1–As#6": -0.16, "Mg#1–As#8": -0.16, "Mg#1–As#7": -0.16}, "direction_of_N#2's_move": "2° from a ⟨111⟩ direction", "isotopes_in_r²SCAN": [{"change": "¹⁵N in place of ¹⁴N at N#2", "wavenumber_cm⁻¹": 467, "shift_cm⁻¹": -13.5}, {"change": "²⁶Mg in place of ²⁴Mg at Mg#1", "wavenumber_cm⁻¹": 478, "shift_cm⁻¹": -2.5}], "by_method_with_64_sites_and_one_k_point_cm⁻¹": {"r²SCAN": 488, "HSE06": 488, "PBEsol": 483, "RPBE": 501}, "methods'_range_as_%_of_their_mean": 3.7}, {"r²SCAN_wavenumber_cm⁻¹": 307, "degeneracy": 1, "lies": "8% above the host's phonon bands", "shares_of_its_kinetic_energy": {"Mg#1": 0.52, "Ga#3": 0.07, "Ga#4": 0.07, "Ga#5": 0.07, "N#2": 0.06, "As#7": 0.04, "As#6": 0.04, "As#8": 0.04}, "moves_for_a_longest_of_1": {"Mg#1": "0.57 0.58 0.57", "N#2": "0.25 0.25 0.24", "Ga#3": "-0.15 0.06 -0.15", "Ga#4": "0.06 -0.14 -0.15", "Ga#5": "-0.15 -0.15 0.06", "As#6": "0.02 -0.11 -0.11", "As#7": "-0.11 -0.11 0.02", "As#8": "-0.10 0.02 -0.11"}, "changes_of_bonds_with_those_moves": {"N#2–Ga#4": -0.32, "N#2–Ga#5": -0.33, "N#2–Ga#3": -0.32, "Mg#1–N#2": -0.57, "Mg#1–As#6": 0.65, "Mg#1–As#8": 0.64, "Mg#1–As#7": 0.65}, "direction_of_Mg#1's_move": "1° from a ⟨111⟩ direction", "isotopes_in_r²SCAN": [{"change": "¹⁵N in place of ¹⁴N at N#2", "wavenumber_cm⁻¹": 306, "shift_cm⁻¹": -0.6}, {"change": "²⁶Mg in place of ²⁴Mg at Mg#1", "wavenumber_cm⁻¹": 301, "shift_cm⁻¹": -6.0}], "by_method_with_64_sites_and_one_k_point_cm⁻¹": {"r²SCAN": 311, "HSE06": 312, "PBEsol": 307, "RPBE": 313}, "methods'_range_as_%_of_their_mean": 2.1}], "light_atoms_in_r²SCAN": [{"atom": "N#2", "neighbours_Å": {"Ga#4": 2.028, "Ga#5": 2.028, "Ga#3": 2.028, "Mg#1": 2.125}, "principal_axes": [{"axis": "0.77 -0.62 -0.16", "force_constant_eV/Å²": 11.6, "own_wavenumber_cm⁻¹": 474, "quartiles_cm⁻¹": [490, 490, 490]}, {"axis": "0.26 0.53 -0.80", "force_constant_eV/Å²": 11.6, "own_wavenumber_cm⁻¹": 474, "quartiles_cm⁻¹": [490, 490, 490]}, {"axis": "-0.59 -0.57 -0.57", "force_constant_eV/Å²": 10.4, "own_wavenumber_cm⁻¹": 450, "quartiles_cm⁻¹": [480, 480, 480]}]}, {"atom": "Mg#1", "neighbours_Å": {"N#2": 2.125, "As#6": 2.622, "As#8": 2.622, "As#7": 2.622}, "principal_axes": [{"axis": "-0.58 -0.58 -0.58", "force_constant_eV/Å²": 8.29, "own_wavenumber_cm⁻¹": 307, "quartiles_cm⁻¹": [260, 310, 310]}, {"axis": "-0.73 0.05 0.68", "force_constant_eV/Å²": 5.63, "own_wavenumber_cm⁻¹": 253, "quartiles_cm⁻¹": [240, 280, 280]}, {"axis": "0.36 -0.81 0.46", "force_constant_eV/Å²": 5.61, "own_wavenumber_cm⁻¹": 252, "quartiles_cm⁻¹": [240, 280, 280]}]}], "bonds_by_method_with_64_sites_and_one_k_point_Å": {"mean from N#2 to Ga#4, Ga#5 and Ga#3": {"r²SCAN": 2.029, "HSE06": 2.02, "PBEsol": 2.019, "RPBE": 2.031}, "Mg#1–N#2": {"r²SCAN": 2.122, "HSE06": 2.123, "PBEsol": 2.116, "RPBE": 2.101}}, "host_crystal": {"primitive_cell_Å": ["2.8340 -2.8341 0.0000", "-2.8340 0.0000 -2.8340", "2.8340 2.8341 0.0000"], "supercell_matrices": {"64 sites": [[2, 4, 2], [2, 0, 2], [2, 0, -2]]}}, "run_times": ["r²SCAN relaxation, force constants and local modes, in VASP, in the small cell, on a 2×2×2 k-mesh (64 atoms): 5,353 s on 32 vCPUs (AMD EPYC).", "r²SCAN relaxation and displacements, in VASP, in the small cell (64 atoms): 917 s on 16 vCPUs (AMD EPYC).", "HSE06 relaxation and displacements, in VASP, in the small cell (64 atoms): 2,062 s on 32 vCPUs (AMD EPYC).", "PBEsol relaxation and displacements, in VASP, in the small cell (64 atoms): 563 s on 16 vCPUs (AMD EPYC).", "RPBE relaxation and displacements, in VASP, in the small cell (64 atoms): 643 s on 16 vCPUs (Intel Xeon).", "r²SCAN single point at another spin, in VASP, in the small cell (64 atoms): 144 s on 32 vCPUs (AMD EPYC)."]}